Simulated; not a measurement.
{"film": "amorphous In–Sn oxide (In:Sn = 5:1)", "defect": "one H in an oxygen vacancy", "series": "Single H atoms in oxygen vacancies in amorphous In–Sn oxide (In:Sn = 5:1), from site to site", "method": "Plane-wave PAW DFT in our DFT code, at the one k-point (¼, ¼, ¼) and at the film's own fixed lattice. r²SCAN found the structures, with the middle of a smooth cutoff at 330 eV in the searches and then at 540 eV. HSE06, DD-PBE0 and HISS are single points at those structures, at 510 eV. DD-PBE0 has 1/ε∞ = 0.242 of exact exchange, by the film's calculated ε∞, and HISS is a double range-separated hybrid. An even number of electrons was relaxed without spin, and then tested for a lower magnetic state in r²SCAN, but in the hybrids only at saddles with a narrow gap. \"HSE06, relaxed\" is no single point, but has each structure converged again in HSE06. At each charge DFT relaxed starting structures about the site, and for a full shell that stayed there a learned potential proposed more. The lowest form at the site was taken, which needn't be the lowest in the cell. Where hops were searched, it then settled, step by step, into any lower minimum that it reaches with its electrons kept, either over less than 0.2 eV or, if that minimum is no hop away, by a way no higher than its lowest hop. Values are for the settled form unless they say otherwise. Only forms with the H on metal were searched, and a hydroxyl beside trapped electrons may lie lower, as one did by 1.1 eV in r²SCAN in a cell of amorphous SnO₂. Further electrons count as the defect's if a metal within 4.2 Å of the H has a good share of them, so their trap may be a new bond beside it. Some starts at −1 moved metals, an O or the H by 1 to 3 Å to make room for one, and how fast such a form arises is unknown. The learned potential followed up only the first round of those starts, and only where that gave a new or lower form. A hop moves an O or H by over 1.5 Å to another site, or changes what an H is bonded to. It keeps any trapped electrons at every minimum and saddle on its way, and in r²SCAN has a barrier back of at least 0.15 eV. Its barrier is r²SCAN's highest saddle over the start, with no zero-point energy or correction for images. Where it has several, those within 0.1 eV of that one were tested too, and some lower ones, as where its prefactor is large. Its rate adds the waiting time over any of them that lengthens the wait by a quarter or more in some method. An untested one may still be the slowest. A rate is along that one way, and counts no time in any minimum but the start. A hop's end may fall further. A single hop may be undone, so these aren't the activation energies of diffusion. Climbing-image nudged elastic bands (NEBs) ran towards the likeliest neighbouring minima. A saddle was sought at each hump, and any that converged was relaxed down both sides, until saddles, or NEBs with no hump, joined the two ends, or a few rounds had run. The lowest hops found are given, with each sort of end in turn. Rates are from harmonic transition-state theory with quantum modes and no thermal expansion, times Skodje and Truhlar's tunnelling factor for a parabolic barrier. A prefactor is one saddle's rate divided by exp(−barrier/kT), so it includes the zero-point energy, which the barrier leaves out. Every method's rate has r²SCAN's prefactor, in which any other mode within 15 cm⁻¹ of zero counts as 15. The modes are the whole cell's, at the lower cutoff. Structures and charges are r²SCAN's. A metal counts as bonded to O and to H within 2.65 and 2.45 Å for In and 2.6 and 2.35 Å for Sn. A bond to O is broken or made if it passes that by 0.15 Å on both sides. Coordinates are in Å from the O, the vacant site, the H or the middle of two H.", "film's_making": "The film is modelled by 6 cubic and periodic cells of 155 atoms, with no surface and no hydrogen of their own. They're fully oxidised (In at +3, Sn at +4), so no cation dopes them, and they have no carriers. A learned potential cooled each from a melt, at 30 K/ps from 1,900 to 700 K, at no pressure. Its cations began mixed at random, and cells so small can't show whether they would separate. 3 more of this film's cells were dropped for beginning to crystallise. r²SCAN relaxed the cells to zero pressure, though a cube keeps a shear stress, mostly of 1 to 2 GPa, and aged them: it put a vacancy (neutral, and +2) or a proton at each O, or a hydride beside each metal atom, relaxed, undid that and relaxed again, and kept forms that were over 0.04 eV lower with no O–O or metal–metal bond. A wider search can still find lower ones. A sputtered or ALD film isn't made so, and its structure may differ.", "known_errors": "A random sample of defects was repeated, across some tens of amorphous oxides of In or Sn with various other cations. At the same structures, 55 r²SCAN barriers differed in VASP by 0.04 eV (root mean square; 5% of their mean). Against the RPA at the same structures, 227 barriers differed by 14% of their mean in r²SCAN, 8% in HSE06, 7% in DD-PBE0 and 18% in HISS (root mean squares). On average r²SCAN's were 7% lower, and HISS's 7% higher. The following tests are of the same methods in amorphous In–Ga–Zn oxides, and not in this film. At 34 sites r²SCAN's search was repeated with twice the effort and another seed. Of their 50 lowest barriers, 37 stayed within 0.05 eV. The rest moved by a median of 24%, and three several-fold, mostly as the defect began in another form. At the full cutoff and with opposite finite differences, 12 hops' r²SCAN prefactors moved by 0.08 of a decade (root mean square; 20%), but the harmonic approximation itself wasn't tested. Converged again in cells eight times as large, in r²SCAN at the lower cutoff, 61 barriers moved by 0.10 eV (root mean square; 12% of their mean), and most where the defect rearranges the film widely. Nine more had saddles whose filled level lay over r²SCAN's conduction edge or within 0.3 eV of it, and at least four of those ionised. Even with their electrons kept at the defect, the nine fell by 25% on average (17% in HSE06 at those structures), and two by over 75%.", "lab_check": "Nothing that this method gives for defects in this film has been checked against measurements. Against six measured amorphous oxides with Sn or Mg, HSE06's gaps were on average 31% too narrow, and HISS's and DD-PBE0's 12 and 15% off (root mean squares). What follows is of the same method in oxides of In, Ga and Zn alone. We found no measured barrier or rate that is known to be this defect's, so these values are unchecked. Models of films' anneals and transistors' drift that were built on like calculations have missed their tests against measurements.", "cell": {"atoms": "In50 Sn10 O95", "side_Å": 12.69, "film's_density_g/cm³": 6.92}, "site": "cell 6, site 113 (In4), an O that was chosen at random, apart from its cell's others", "charges": [{"charge": "+1", "start": {"vacant_O_site_in_the_perfect_film": {"its_metals_(and_how_many_O_each_has)": "In at 2.11 Å (5 O), In at 2.21 Å (6 O), In at 2.22 Å (6 O), In at 2.37 Å (6 O)", "Bader_charge_e": -1.3, "electron's_potential_energy_over_the_mean_at_O_eV": -0.04}, "hydrogen_is": "H on metal", "hydrogen": [{"nearest_O_Å": 2.623, "its_metals": "In at 1.93 Å (4 O), In at 2.04 Å (5 O)", "Bader_charge_e": -0.49}]}, "search": "36 relaxations at neighbouring places, 23 NEBs and 32 saddles", "ionising": "It can give electrons to the conduction band, as it becomes a hydroxyl. In r²SCAN the lowest such way found has its top 1.48 eV over the start. That is only an upper bound, and has no rate, since the band lies well over its true edge at this k-point.", "hops": [{"hop": "from H on metal to a hydroxyl", "saddles_on_the_way": 1, "H_moves_Å": [2.54], "film's_change": {"furthest_move": "O by 0.45 Å", "bonds_broken": "1 In–O"}, "saddle": {"its_unstable_mode_moves_most": "H", "hydrogen": [{"nearest_O_Å": 1.452, "its_metals": "In at 2.02 Å (5 O), In at 2.04 Å (4 O)", "Bader_charge_e": -0.12}], "atoms_within_3.5_Å_of_the_moving_H_xyz": "H 0.00 0.00 0.00; O 1.19 0.02 0.84; In -1.81 -0.70 0.56; In -0.52 0.02 -1.97; O -0.93 0.32 2.38; In 0.42 1.84 1.78; O 1.17 1.23 -2.14; In 2.60 0.75 -0.53; O -0.78 -2.33 1.35; O -0.15 -2.03 -2.10; O -2.57 -0.63 -1.70; O 1.74 2.68 0.24; In 0.11 -3.25 -0.35; Sn 2.51 -1.15 2.05", "imaginary_wavenumber_cm⁻¹": 1168}, "end": {"hydrogen_is": "a hydroxyl", "hydrogen": [{"nearest_O_Å": 1.054, "next_O_Å": 1.46, "between_those_O_Å": 2.5, "nearest_O's_metals": "Sn at 2.14 Å (6 O), In at 2.16 Å (6 O), In at 2.29 Å (5 O)", "Bader_charge_e": 0.62}], "trapped_electrons": {"of_the_highest_filled_level": "In with 4 O has 16% (and gains 0.55 e), In with 5 O has 8% (and gains 0.27 e)", "closest_of_those_metals": "In–In at 2.85 Å, against 3.05 in the perfect film"}}, "end_over_the_start_eV": {"r²SCAN": -0.45, "HSE06": -0.49, "DD-PBE0": -0.46, "HISS": -0.23, "HSE06, relaxed": -0.5}, "barrier_eV": {"r²SCAN": 0.78, "HSE06": 0.8, "DD-PBE0": 0.81, "HISS": 0.99, "HSE06, relaxed": 0.81}, "barrier's_range_across_methods": {"eV": 0.21, "percent_of_their_mean": 25}, "zero-point_change_eV": -0.06, "rates": {"100 °C": {"prefactor_THz": 170.0, "log10_of_the_rate_per_second": {"r²SCAN": 3.7, "HSE06": 3.4, "DD-PBE0": 3.3, "HISS": 0.9, "HSE06, relaxed": 3.3}, "range_in_decades": 2.9, "H's_rate_over_D's": 2.9}, "250 °C": {"prefactor_THz": 74.0, "log10_of_the_rate_per_second": {"r²SCAN": 6.4, "HSE06": 6.1, "DD-PBE0": 6.1, "HISS": 4.3, "HSE06, relaxed": 6.0}, "range_in_decades": 2.1, "H's_rate_over_D's": 1.9}, "400 °C": {"prefactor_THz": 54.0, "log10_of_the_rate_per_second": {"r²SCAN": 7.9, "HSE06": 7.7, "DD-PBE0": 7.7, "HISS": 6.3, "HSE06, relaxed": 7.6}, "range_in_decades": 1.6, "H's_rate_over_D's": 1.7}}, "notes": ["At the end, in r²SCAN, the highest filled level lies over the conduction edge or within 0.3 eV of it, so in a larger cell the band may take its electrons."]}, {"hop": "from H on metal to a hydroxyl", "saddles_on_the_way": 1, "H_moves_Å": [2.91], "film's_change": {"furthest_move": "O by 0.39 Å"}, "saddle": {"its_unstable_mode_moves_most": "H", "hydrogen": [{"nearest_O_Å": 1.451, "its_metals": "In at 2.02 Å (5 O), In at 2.04 Å (4 O)", "Bader_charge_e": -0.12}], "atoms_within_3.5_Å_of_the_moving_H_xyz": "H 0.00 0.00 0.00; O 1.19 0.02 0.84; In -1.81 -0.70 0.56; In -0.52 0.02 -1.97; O -0.93 0.32 2.37; In 0.42 1.84 1.78; O 1.17 1.23 -2.14; In 2.60 0.75 -0.53; O -0.78 -2.33 1.35; O -0.15 -2.03 -2.10; O -2.57 -0.63 -1.70; O 1.74 2.68 0.24; In 0.11 -3.25 -0.35; Sn 2.51 -1.15 2.05", "imaginary_wavenumber_cm⁻¹": 1170}, "end": {"hydrogen_is": "a hydroxyl", "hydrogen": [{"nearest_O_Å": 0.992, "next_O_Å": 1.69, "between_those_O_Å": 2.66, "nearest_O's_metals": "In at 2.12 Å (5 O), In at 2.18 Å (6 O), In at 2.53 Å (6 O)", "Bader_charge_e": 0.6}], "trapped_electrons": {"of_the_highest_filled_level": "In with 4 O has 17% (and gains 0.54 e), In with 5 O has 11% (and gains 0.34 e)", "closest_of_those_metals": "In–In at 2.78 Å, against 3.05 in the perfect film"}}, "end_over_the_start_eV": {"r²SCAN": -0.67, "HSE06": -0.75, "DD-PBE0": -0.73, "HISS": -0.57, "HSE06, relaxed": -0.75}, "barrier_eV": {"r²SCAN": 0.78, "HSE06": 0.8, "DD-PBE0": 0.81, "HISS": 0.99, "HSE06, relaxed": 0.81}, "barrier's_range_across_methods": {"eV": 0.21, "percent_of_their_mean": 25}, "zero-point_change_eV": -0.06, "rates": {"100 °C": {"prefactor_THz": 180.0, "log10_of_the_rate_per_second": {"r²SCAN": 3.7, "HSE06": 3.4, "DD-PBE0": 3.3, "HISS": 0.9, "HSE06, relaxed": 3.3}, "range_in_decades": 2.9, "H's_rate_over_D's": 2.9}, "250 °C": {"prefactor_THz": 75.0, "log10_of_the_rate_per_second": {"r²SCAN": 6.4, "HSE06": 6.1, "DD-PBE0": 6.1, "HISS": 4.3, "HSE06, relaxed": 6.0}, "range_in_decades": 2.1, "H's_rate_over_D's": 1.9}, "400 °C": {"prefactor_THz": 55.0, "log10_of_the_rate_per_second": {"r²SCAN": 7.9, "HSE06": 7.7, "DD-PBE0": 7.7, "HISS": 6.3, "HSE06, relaxed": 7.6}, "range_in_decades": 1.6, "H's_rate_over_D's": 1.7}}, "notes": ["At the end, in r²SCAN, the highest filled level lies over the conduction edge or within 0.3 eV of it, so in a larger cell the band may take its electrons."]}, {"hop": "from H on metal to a hydroxyl", "saddles_on_the_way": 1, "H_moves_Å": [2.56], "film's_change": {"furthest_move": "In by 0.25 Å"}, "saddle": {"its_unstable_mode_moves_most": "H", "hydrogen": [{"nearest_O_Å": 1.466, "its_metals": "In at 1.93 Å (4 O), In at 2.19 Å (5 O)", "Bader_charge_e": -0.1}], "atoms_within_3.5_Å_of_the_moving_H_xyz": "H 0.00 0.00 0.00; O -1.13 0.68 -0.63; In 0.96 -1.64 -0.30; In -1.19 1.01 1.54; O 0.35 2.34 0.72; In 2.14 1.46 0.09; O 0.12 -1.24 -2.30; O -1.11 -2.42 0.06; In -2.00 -1.05 -1.42; O 2.76 -0.56 -0.58; O 1.61 1.45 -1.96; In -0.43 2.11 -2.11; O -1.90 -0.91 2.42; In -0.44 -2.47 2.24; O -0.06 1.05 3.31", "imaginary_wavenumber_cm⁻¹": 1246}, "end": {"hydrogen_is": "a hydroxyl", "hydrogen": [{"nearest_O_Å": 0.971, "next_O_Å": 2.2, "between_those_O_Å": 2.77, "nearest_O's_metals": "In at 2.16 Å (6 O), In at 2.27 Å (5 O), In at 2.31 Å (5 O)", "Bader_charge_e": 0.53}], "trapped_electrons": {"of_the_highest_filled_level": "In with 4 O has 16% (and gains 0.58 e), In with 5 O has 11% (and gains 0.33 e)", "closest_of_those_metals": "In–In at 2.78 Å, against 3.05 in the perfect film"}}, "end_over_the_start_eV": {"r²SCAN": 0.3, "HSE06": 0.24, "DD-PBE0": 0.25, "HISS": 0.46, "HSE06, relaxed": 0.23}, "barrier_eV": {"r²SCAN": 1.38, "HSE06": 1.5, "DD-PBE0": 1.5, "HISS": 1.81, "HSE06, relaxed": 1.5}, "barrier's_range_across_methods": {"eV": 0.43, "percent_of_their_mean": 28}, "zero-point_change_eV": -0.07, "rates": {"100 °C": {"prefactor_THz": 930.0, "log10_of_the_rate_per_second": {"r²SCAN": -3.6, "HSE06": -5.2, "DD-PBE0": -5.3, "HISS": -9.4, "HSE06, relaxed": -5.3}, "range_in_decades": 5.8, "H's_rate_over_D's": 3.2}, "250 °C": {"prefactor_THz": 350.0, "log10_of_the_rate_per_second": {"r²SCAN": 1.3, "HSE06": 0.1, "DD-PBE0": 0.1, "HISS": -2.9, "HSE06, relaxed": 0.1}, "range_in_decades": 4.2, "H's_rate_over_D's": 2.0}, "400 °C": {"prefactor_THz": 250.0, "log10_of_the_rate_per_second": {"r²SCAN": 4.1, "HSE06": 3.2, "DD-PBE0": 3.1, "HISS": 0.9, "HSE06, relaxed": 3.2}, "range_in_decades": 3.2, "H's_rate_over_D's": 1.7}}, "notes": ["At the end, in r²SCAN, the highest filled level lies over the conduction edge or within 0.3 eV of it, so in a larger cell the band may take its electrons."]}]}], "note_on_the_runs": "A run of rough relaxations has up to four, with the time of all and the steps of the longest.", "run_times": ["rough r²SCAN relaxations of a search, in our DFT code, 9 runs (155 atoms): 415 to 1,774 s each on 4 vCPUs (AMD EPYC, Intel Xeon).", "rough r²SCAN bands, with their saddles and descents, in our DFT code, 23 runs (155 atoms): 590 to 6,550 s each on 4 vCPUs (AMD EPYC, Intel Xeon).", "r²SCAN saddle search and single point, in our DFT code, 4 runs (155 atoms): 253 to 817 s each on 8 vCPUs (Intel Xeon).", "single points in HSE06, DD-PBE0, HISS, with the search for lower states, in our DFT code, 6 runs (155 atoms): 36 to 43 s each on one H100.", "HSE06 saddle search and single point, in our DFT code, 3 runs (155 atoms): 28 to 39 s each on one H100.", "r²SCAN relaxation and single point, in our DFT code, 3 runs (155 atoms): 219 to 767 s each on 8 vCPUs (AMD EPYC, Intel Xeon).", "HSE06 relaxation and single point, in our DFT code, 3 runs (155 atoms): 23 to 30 s each on one H100.", "the whole cell's rough r²SCAN force constants, by finite differences, in our DFT code, 4 runs (155 atoms): 166 to 204 s each on one H100."]}